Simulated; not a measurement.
{"property": "wetting of a surface by a metal: the energies of its first pseudomorphic layers", "metal": "Ta", "substrate": "bare θ-TaN(0001), ending in Ta", "series": ["Whole layers on bare θ-TaN(0001), ending in Ta, by the metal", "Whole layers of Ta, by the substrate"], "slab": "The slab was cut from the bulk crystal, with 7 atomic layers, and Ta outermost on both sides. The lowest 3 are held at the bulk's places. Its cell has 7 atoms. θ-TaN has the structure of WC, and isn't the usual hexagonal phase, ε. Barrier films are mostly cubic or amorphous.", "method": "Plane-wave PAW DFT, with a dipole correction, a 16×16 k-mesh and 0.15 eV of Gaussian smearing, from which the energies are extrapolated to none. r²SCAN+rVV10 (cutoff 510 eV) chose the structures. PBEsol (510 eV), rev-vdW-DF2 (510 eV) and RPBE (510 eV) relaxed those again wherever they give a value, with no wider search. All are on r²SCAN+rVV10's lattice. In the DFT code each final energy had a search for lower electronic states with collinear spins, which doesn't try every magnetic order. There is no spin–orbit, zero-point or thermal term, and no vibrations were calculated. The free atom is in each method's lowest state, which needn't be the real atom's.", "search": "Each layer has one atom in the face's smallest cell. It was relaxed from several symmetric places on each of the lowest stacks so far. Each method then relaxed the best again from a shifted start with no symmetry, while the other places may be saddles. The face's smallest cell allows nothing with a longer period, such as a slightly denser or looser layer, a dislocation, a ripple, or an alloy or antiferromagnetic order within a layer, any of which could lie lower. The clean face is unreconstructed too, which favours wetting where the real one reconstructs.", "definitions": "A layer's energy is the best stack's with it less the best without it, for each atom, over the unstrained bulk metal. If the first is negative, a whole layer is lower than large islands on this bare surface, so the metal wets it in equilibrium. If it's positive, this pseudomorphic layer alone doesn't wet.", "known_errors": "This method missed our own mark against measurements. In r²SCAN+rVV10 the first layer's sign gave the observed growth in 29 of 35 pairs, and wrongly said 'wets' in 1 and 'does not wet' in 5, while guessing that metals alone are wetted gets 29. Most of the latter misses are cobalt's. Real growth needn't be in equilibrium, and no nitride or carbide was among those pairs. On twelve of their own faces, metals' layers, which should be zero, were within 0.04 eV of it (about 1% of their cohesive energies). The smallest cell can hold a layer that isn't stable. ", "doubts": ["Some of these results are doubtful; see the notes after them."], "layers'_energies_over_the_bulk_metal_eV": {"layer 1": {"r²SCAN+rVV10": -0.18, "PBEsol": -0.16, "rev-vdW-DF2": -0.17, "RPBE": -0.15}, "layer 2": {"r²SCAN+rVV10": 0.1, "PBEsol": 0.09, "rev-vdW-DF2": 0.1, "RPBE": 0.11}, "layer 3": {"r²SCAN+rVV10": 0.12, "PBEsol": 0.11, "rev-vdW-DF2": 0.11, "RPBE": 0.11}}, "agreement_on_the_sign": {"layer 1": "all 4 methods agree", "layer 2": "all 4 methods agree", "layer 3": "all 4 methods agree"}, "first_layer's_change_of_the_surface_energy_J_per_m2": {"r²SCAN+rVV10": -0.39, "PBEsol": -0.34, "rev-vdW-DF2": -0.37, "RPBE": -0.32}, "first_layer's_binding_against_free_atoms_eV": {"r²SCAN+rVV10": 8.49, "PBEsol": 9.09, "rev-vdW-DF2": 8.43, "RPBE": 7.63}, "free_atom's_unpaired_electrons": {"r²SCAN+rVV10": 3.0, "PBEsol": 3.0, "rev-vdW-DF2": 3.0, "RPBE": 3.0}, "bulk_metal_cohesive_energy_eV": {"r²SCAN+rVV10": 8.3, "PBEsol": 8.93, "rev-vdW-DF2": 8.26, "RPBE": 7.48}, "in_r²SCAN+rVV10": {"surface_cell_ang": [[2.537, -1.465], [0.0, 2.93]], "bulk_metal": "bcc, with a = 3.294 Å", "principal_strains_of_the_layers_percent": {"against its own bcc (110)": [8.9, -11.1], "against fcc (111) at the same volume per atom": [-0.2, -0.2]}, "clean_slab": {"work_function_eV": 5.23}, "with 1 layer": {"neighbours_beneath_from_the_first_layer_up": ["2 Ta at 2.80 Å"], "top_layer's_other_places_over_this_one_eV": {"3 Ta at 3.01 Å, and straight above N at a depth of 3.95 Å": 0.25, "3 Ta at 3.00 Å": 0.3, "1 Ta at 2.73 Å, and straight above Ta at a depth of 2.73 Å": 1.35}, "bader_charges_from_the_first_layer_up_e": [-0.06], "Hirshfeld_moments_from_the_first_layer_up_muB": [0.0], "top_layer's_d_band_centre_within_-10_to_8_eV_of_the_Fermi_level_eV": 1.24, "work_function_eV": 5.12, "atoms_ang": ["Ta 0.000 0.000 2.000", "N 0.846 1.465 3.440", "Ta 0.000 0.000 4.880", "N 0.846 1.465 6.322", "Ta -0.002 0.003 7.767", "N 0.844 1.469 9.183", "Ta 0.009 -0.016 10.655", "Ta 1.269 -2.199 13.042"]}, "with 2 layers": {"neighbours_beneath_from_the_first_layer_up": ["2 Ta at 2.85 Å", "2 Ta at 2.78 Å, and straight above Ta at a depth of 4.80 Å"], "bader_charges_from_the_first_layer_up_e": [0.13, -0.1], "Hirshfeld_moments_from_the_first_layer_up_muB": [0.0, 0.07], "top_layer's_d_band_centre_within_-10_to_8_eV_of_the_Fermi_level_eV": 1.23, "work_function_eV": 5.08, "atoms_ang": ["Ta 0.000 0.000 2.000", "N 0.846 1.465 3.440", "Ta 0.000 0.000 4.880", "N 0.846 1.465 6.321", "Ta -0.001 0.002 7.767", "N 0.844 1.468 9.181", "Ta 0.004 -0.007 10.650", "Ta 1.268 -2.197 13.093", "Ta 2.529 -4.380 15.454"]}, "with 3 layers": {"neighbours_beneath_from_the_first_layer_up": ["2 Ta at 2.85 Å", "2 Ta at 2.84 Å, and straight above Ta at a depth of 4.88 Å", "2 Ta at 2.78 Å, and straight above Ta at a depth of 4.80 Å"], "bader_charges_from_the_first_layer_up_e": [0.03, 0.08, -0.08], "Hirshfeld_moments_from_the_first_layer_up_muB": [0.0, 0.0, 0.0], "top_layer's_d_band_centre_within_-10_to_8_eV_of_the_Fermi_level_eV": 1.23, "work_function_eV": 5.04, "atoms_ang": ["Ta 0.000 0.000 2.000", "N 0.846 1.465 3.440", "Ta 0.000 0.000 4.880", "N 0.846 1.465 6.321", "Ta -0.001 0.002 7.767", "N 0.844 1.468 9.182", "Ta 0.004 -0.007 10.650", "Ta 1.270 -2.199 13.097", "Ta 2.532 -4.385 15.530", "Ta 3.803 -6.586 17.893"]}}, "notes_on_the_results": {"doubts": ["The clean slab is magnetic in r²SCAN+rVV10, which may be an artefact, and the energies there include whatever of that magnetism the metal quenches."]}, "run_times": ["r²SCAN+rVV10 relaxation of a clean slab (7 atoms): 147 s on 16 vCPUs (AMD EPYC).", "r²SCAN+rVV10 relaxation of whole layers, with the search for lower states, in the DFT code, 36 runs (8 to 10 atoms): 212 to 2,541 s each on 8 vCPUs (AMD EPYC, Intel Xeon).", "r²SCAN+rVV10 relaxation of whole layers from a shifted start, with no symmetry, in the DFT code, 3 runs (8 to 10 atoms): 166 to 719 s each on 8 vCPUs (AMD EPYC).", "PBEsol relaxation of a clean slab (7 atoms): 6 s on 16 vCPUs (AMD EPYC).", "PBEsol relaxation of whole layers, with the search for lower states, in the DFT code, 3 runs (8 to 10 atoms): 138 to 207 s each on 8 vCPUs (AMD EPYC).", "PBEsol relaxation of whole layers from a shifted start, with no symmetry, in the DFT code, 3 runs (8 to 10 atoms): 39 to 45 s each on 8 vCPUs (AMD EPYC).", "rev-vdW-DF2 relaxation of a clean slab (7 atoms): 6 s on 16 vCPUs (AMD EPYC).", "rev-vdW-DF2 relaxation of whole layers, with the search for lower states, in the DFT code, 3 runs (8 to 10 atoms): 113 to 165 s each on 8 vCPUs (AMD EPYC).", "rev-vdW-DF2 relaxation of whole layers from a shifted start, with no symmetry, in the DFT code, 3 runs (8 to 10 atoms): 32 to 88 s each on 8 vCPUs (AMD EPYC, Intel Xeon).", "RPBE relaxation of a clean slab (7 atoms): 6 s on 16 vCPUs (AMD EPYC).", "RPBE relaxation of whole layers, with the search for lower states, in the DFT code, 3 runs (8 to 10 atoms): 161 to 246 s each on 8 vCPUs (AMD EPYC).", "RPBE relaxation of whole layers from a shifted start, with no symmetry, in the DFT code, 3 runs (8 to 10 atoms): 35 to 51 s each on 8 vCPUs (AMD EPYC).", "r²SCAN+rVV10 single point of a clean slab, with the search for lower states, in the DFT code (7 atoms): 146 s on 16 vCPUs (AMD EPYC).", "r²SCAN+rVV10 states of a free atom in the DFT code (1 atoms): 64 s on 8 vCPUs (AMD EPYC).", "r²SCAN+rVV10 relaxation of a bulk metal in the DFT code (1 atoms): 15 s on 8 vCPUs (AMD EPYC).", "PBEsol single point of a clean slab, with the search for lower states, in the DFT code (7 atoms): 39 s on 16 vCPUs (AMD EPYC).", "PBEsol states of a free atom in the DFT code (1 atoms): 22 s on 8 vCPUs (AMD EPYC).", "PBEsol relaxation of a bulk metal in the DFT code (1 atoms): 12 s on 8 vCPUs (AMD EPYC).", "rev-vdW-DF2 single point of a clean slab, with the search for lower states, in the DFT code (7 atoms): 39 s on 16 vCPUs (AMD EPYC).", "rev-vdW-DF2 states of a free atom in the DFT code (1 atoms): 44 s on 8 vCPUs (AMD EPYC).", "rev-vdW-DF2 relaxation of a bulk metal in the DFT code (1 atoms): 13 s on 8 vCPUs (AMD EPYC).", "RPBE single point of a clean slab, with the search for lower states, in the DFT code (7 atoms): 40 s on 16 vCPUs (AMD EPYC).", "RPBE states of a free atom in the DFT code (1 atoms): 22 s on 8 vCPUs (AMD EPYC).", "RPBE relaxation of a bulk metal in the DFT code (1 atoms): 14 s on 8 vCPUs (AMD EPYC)."]}